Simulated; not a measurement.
{"formula": "Ti3Rh", "space_group": "Immm", "property": "Bader charges", "method": {"name": "r²SCAN, with Bader's analysis of the density", "program": "our DFT code", "known_error": "In our tests on over 100 crystals, our DFT code's and VASP's mean charges of an element differed by 0.01 e in the median, and by about 0.3 e at most, in perchlorates, where our DFT code's match a calculation with all the electrons."}, "notes": ["Sites are numbered by element in the order of the structure's list, and are given only where an element's atoms differ by 0.05 e or more.", "A Bader charge is not an oxidation state: in a salt it's usually smaller, and in an alloy it also counts how the atoms share the space.", "Our own script averages the atoms' charges, and gives any maximum of the density on a bond between two like atoms of a non-metal or metalloid to those atoms.", "Electrons between the atoms, as in an electride, count as an atom's unless the density has a maximum there."], "caution": "The crystal's structure or ground state is in some doubt; see the notes after the results.", "values": {"mean_charges_e": {"Ti": 0.71, "Rh": -2.14}, "charges_of_unlike_sites_e": {"Ti1": 0.95, "Ti2": 0.6}, "mean_basin_volumes_Å3": {"Ti": 12.9, "Rh": 23.8}}, "structure": {"cell": {"a": 3.092, "b": 4.432, "c": 9.111}, "sites": [["Ti", "2a", 0, 0, 0], ["Ti", "4j", 0.5, 0, 0.2624], ["Rh", "2c", 0.5, 0.5, 0]], "relaxed_in": "r²SCAN", "starting_structure": "a guess, made by putting other elements into another crystal's structure, and relaxing or resizing it with learned potentials"}, "ground_state": {"method": "r²SCAN", "program": "our DFT code", "energy_above_hull_meV_per_atom": 24, "magnetic_order": "antiferromagnetic", "kind_of_order_is_decided_in_this_method": false}, "notes_on_the_results": {"notes": ["The remaining notes are on the crystal's structure and ground state.", "The magnetic order is undecided, since the lowest states are too close to rank with confidence. Only some starts reach its moments, and DFT often gives such a metal moments that the real one lacks, so this one's may not be real.", "In its magnetic order, a distortion strains the crystal by up to 0.2%, which is averaged out in the structure that is given."]}, "run_times": {"this_property": ["Our DFT code, r²SCAN single point with Bader charges (8 atoms, 1,728 k-points, spin-polarised): 35 s on 16 vCPUs (AMD EPYC)."]}}